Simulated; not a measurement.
{"formula": "Ca2Mn12As7", "space_group": "P-6", "property": "Bader charges", "method": {"name": "r²SCAN, with Bader's analysis of the density", "program": "our DFT code", "known_error": "In our tests on over 100 crystals, our DFT code's and VASP's mean charges of an element differed by 0.01 e in the median, and by about 0.3 e at most, in perchlorates, where our DFT code's match a calculation with all the electrons."}, "notes": ["Sites are numbered by element in the order of the structure's list, and are given only where an element's atoms differ by 0.05 e or more.", "A Bader charge is not an oxidation state: in a salt it's usually smaller, and in an alloy it also counts how the atoms share the space.", "Our own script averages the atoms' charges, and gives any maximum of the density on a bond between two like atoms of a non-metal or metalloid to those atoms.", "Electrons between the atoms, as in an electride, count as an atom's unless the density has a maximum there.", "The remaining notes are on the crystal's structure and ground state.", "r²SCAN can give a metal moments that are too large, or that the real one lacks, and can choose the wrong order.", "r²SCAN's large moments on Mn made several metals' volumes over 5% too large in our tests."], "caution": "The crystal's structure or ground state is in some doubt; see the notes after the results.", "structure": {"cell": {"a": 10.167, "c": 3.927}, "sites": [["Ca", "1a", 0, 0, 0], ["Ca", "1d", "1/3", "2/3", 0.5], ["Mn", "3j", 0.0953, 0.3794, 0], ["Mn", "3j", 0.3867, 0.2171, 0], ["Mn", "3k", 0.051, 0.7612, 0.5], ["Mn", "3k", 0.5406, 0.1143, 0.5], ["As", "1e", "2/3", "1/3", 0], ["As", "3j", 0.0862, 0.6221, 0], ["As", "3k", 0.2476, 0.0425, 0.5]], "relaxed_in": "r²SCAN", "starting_structure": "a guess, made by putting other elements into another crystal's structure, and relaxing or resizing it with learned potentials"}, "values": {"mean_charges_e": {"Ca": 1.38, "Mn": 0.6, "As": -1.42}, "charges_of_unlike_sites_e": {"Mn1": 0.58, "Mn2": 0.54, "Mn3": 0.5, "Mn4": 0.79, "As1": -1.37, "As2": -1.43, "As3": -1.44}, "mean_basin_volumes_Å3": {"Ca": 13.3, "Mn": 13.3, "As": 23.6}}, "ground_state": {"method": "r²SCAN", "program": "our DFT code", "energy_above_hull_meV_per_atom": 72, "magnetic_order": "antiferromagnetic"}, "notes_on_the_results": {"notes": ["The remaining notes are on the crystal's structure and ground state.", "A non-collinear magnetic order, of which none was calculated, is likely to be lower.", "In its magnetic order, a distortion shifts atoms by up to 0.05 Å, which is averaged out in the structure that is given."]}, "run_times": {"this_property": ["Our DFT code, r²SCAN single point with Bader charges (42 atoms, 234 k-points, spin-polarised): 86 min on 16 vCPUs (Intel Xeon)."]}}